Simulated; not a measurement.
{"property": "segregation of a dopant, solute or vacancy to a planar fault", "host": "GaN", "host_structure": "wurtzite", "fault": "I1 stacking fault on (0 0 0 1)", "guest": "Be on a site of Ga, at a charge of −1", "series": ["Guests on sites of Ga at the I1 stacking fault on (0 0 0 1) in wurtzite GaN"], "definition": "A segregation energy is that of the cell with the guest at a site, less that with it at the reference, 11.3 Å from the fault's middle. A negative one means that the fault binds the guest. The cell has a uniform background of opposite charge, and no free carriers. The record is for this charge alone, which needn't be the stable one. The fault is polar: in r²SCAN an electron's potential energy steps by −0.092 eV across it, as the height rises towards the cation face. So a negative guest lies 0.092 eV higher anywhere below the fault, until free carriers screen the step. Its energies are shifted to count from the crystal on the other side, with the repeated cell's own field taken out. Every method takes r²SCAN's step, so they agree more than they otherwise would.", "method": "r²SCAN, with plane waves and PAW, in a fixed periodic cell of 216 sites, in which the faults lie 23 Å apart and the guest 11.0 Å from its images. The learned potential PET-MAD, which knows no charge, relaxed 24 starts, with the guest or its neighbours pushed off each site. r²SCAN relaxed every atom, from each ideal site, shaken and without symmetry. The plane waves faded out smoothly about a cutoff of 510 eV, with Gaussian smearing of 0.01 eV, and energies are taken to zero width. The k-mesh was 2×2×1, shifted off Γ. The DFT code's search for lower electronic states ran on each final structure, and included magnetic ones. HSE06 and PBEsol repeated the main sites as single points on r²SCAN's structures, at 480 and 480 eV. The structures were scaled by 1.000 for PBEsol, which brings the pure host to that functional's own volume. There is no spin–orbit coupling, and no vibration or temperature. Neighbours are listed out to 2.37 Å, or to 1.22 times the nearest one's distance if that is more.", "known_errors": "No segregation energy has been checked against a measurement. Wider or longer cells moved ten guests' energies by 0.003 eV (3%) on average, and at most by 0.019. A search with about three times the starts, and harder shakes, changed one of 32 cases drawn at random by over 0.01 eV: an interstitial H, by 0.08. None of those guests had a lone pair.", "segregation_energy_on_the_site_nearest_the_fault's_middle_eV": {"r2SCAN": 0.081, "HSE06": 0.086, "PBEsol": 0.077}, "agreement": "The methods agree on the sign. They span 0.009, or 11% of their mean size.", "lowest_site_near_the_fault": {"height_ang": 4.21, "segregation_energy_eV": {"r2SCAN": 0.001, "HSE06": -0.003, "PBEsol": 0.003}}, "sites": [{"height_ang": -0.98, "segregation_energy_eV": {"r2SCAN": 0.081, "HSE06": 0.086, "PBEsol": 0.077}, "r2SCAN": {"without_the_guest": {"stacking": "cubic", "neighbours_ang": "3 N at 1.946, 1 N at 1.955", "bader_charge_e": 1.66}, "neighbours_ang": "3 N at 1.826, 1 N at 1.835", "move_off_the_site_ang": 0.01, "bader_charge_e": 1.73, "gap_on_a_mesh_that_misses_the_band_edges_eV": 2.89}}, {"height_ang": 1.62, "segregation_energy_eV": {"r2SCAN": 0.006, "HSE06": 0.007, "PBEsol": 0.008}, "r2SCAN": {"without_the_guest": {"stacking": "hexagonal", "neighbours_ang": "3 N at 1.947, 1 N at 1.953", "bader_charge_e": 1.66}, "neighbours_ang": "3 N at 1.828, 1 N at 1.833", "move_off_the_site_ang": 0.01, "bader_charge_e": 1.73, "gap_on_a_mesh_that_misses_the_band_edges_eV": 2.93}}, {"height_ang": -3.57, "segregation_energy_eV": {"r2SCAN": 0.092}, "r2SCAN": {"without_the_guest": {"stacking": "hexagonal", "neighbours_ang": "3 N at 1.946, 1 N at 1.953", "bader_charge_e": 1.67}, "neighbours_ang": "4 N at 1.829", "move_off_the_site_ang": 0.01, "bader_charge_e": 1.74, "gap_on_a_mesh_that_misses_the_band_edges_eV": 2.86}}, {"height_ang": 4.21, "segregation_energy_eV": {"r2SCAN": 0.001, "HSE06": -0.003, "PBEsol": 0.003}, "r2SCAN": {"without_the_guest": {"stacking": "hexagonal", "neighbours_ang": "3 N at 1.946, 1 N at 1.953", "bader_charge_e": 1.67}, "neighbours_ang": "3 N at 1.828, 1 N at 1.833", "move_off_the_site_ang": 0.01, "bader_charge_e": 1.73, "gap_on_a_mesh_that_misses_the_band_edges_eV": 2.92}}, {"height_ang": 9.39, "segregation_energy_eV": {"r2SCAN": 0.0}, "r2SCAN": {"without_the_guest": {"stacking": "hexagonal", "neighbours_ang": "3 N at 1.946, 1 N at 1.953", "bader_charge_e": 1.67}, "neighbours_ang": "3 N at 1.828, 1 N at 1.833", "move_off_the_site_ang": 0.01, "bader_charge_e": 1.74, "gap_on_a_mesh_that_misses_the_band_edges_eV": 2.87}}, {"height_ang": -11.35, "role": "the reference", "stands_at_eV": 0.092, "r2SCAN": {"without_the_guest": {"stacking": "hexagonal", "neighbours_ang": "3 N at 1.946, 1 N at 1.953", "bader_charge_e": 1.67}, "neighbours_ang": "3 N at 1.828, 1 N at 1.833", "move_off_the_site_ang": 0.01, "bader_charge_e": 1.74, "gap_on_a_mesh_that_misses_the_band_edges_eV": 2.85}}], "clean_fault_r2SCAN": {"energy_mJ_per_m2": 25.0, "expansion_along_the_normal_ang": 0.005, "volume_for_each_site_ang3": 11.38}, "perfect_crystal_r2SCAN": {"space_group": "P6_3mc (186)", "unstrained_cell_to_which_the_indices_refer": {"a_ang": 3.184, "b_ang": 3.184, "c_ang": 5.184, "alpha": 90.0, "beta": 90.0, "gamma": 120.0}, "bulk_modulus_at_fixed_shape_and_sites_GPa": 197, "unstrained_gap_eV": 2.37}, "structures_r2SCAN": {"about": "The atoms are those nearest the guest, in Å from it, with z along the fault's normal.", "cell_ang": [[9.551, -5.514, 0.0], [0.0, 11.029, 0.0], [-1.592, 0.919, 23.334]], "at_a_height_of_-0.98_ang": ["Be 0.000 0.000 0.000", "N 1.494 -0.862 -0.599", "N -1.494 -0.862 -0.599", "N 0.000 1.725 -0.599", "N 0.000 0.000 1.835", "Ga 1.565 -0.903 -2.533", "Ga -1.564 -0.903 -2.533", "Ga 0.000 1.807 -2.533", "Ga 0.000 -1.796 2.543", "Ga 1.555 0.898 2.543", "Ga -1.555 0.898 2.543", "Ga 1.557 2.710 -0.009", "Ga 3.125 -0.007 -0.009", "Ga -1.569 -2.703 -0.009", "Ga 1.569 -2.703 -0.009", "Ga -3.125 -0.007 -0.009", "Ga -1.556 2.710 -0.009", "N 0.000 0.000 -3.251"], "at_the_reference": ["Be 0.000 0.000 0.000", "N -1.495 -0.863 -0.602", "N 1.495 -0.863 -0.602", "N 0.000 1.726 -0.602", "N 0.000 0.000 1.833", "Ga -1.555 -0.898 2.534", "Ga 1.555 -0.898 2.533", "Ga 0.000 1.796 2.534", "Ga -1.565 -0.904 -2.536", "Ga 1.565 -0.904 -2.536", "Ga 0.000 1.807 -2.536", "Ga 1.560 2.710 -0.011", "Ga 3.126 -0.004 -0.011", "Ga -1.567 -2.705 -0.011", "Ga 1.567 -2.705 -0.011", "Ga -3.126 -0.004 -0.011", "Ga -1.559 2.709 -0.011", "N 0.000 0.000 -3.254"]}, "run_times": ["r²SCAN relaxation of the perfect crystal, in the DFT code (4 atoms): 12 s on 8 vCPUs (AMD EPYC).", "r²SCAN relaxation of a fault, with single points of it and of the perfect crystal, in the DFT code, 2 runs (18 to 38 atoms): 34 to 127 s each on 16 vCPUs (AMD EPYC).", "a search of a guest's sites and forms on the learned potential PET-MAD (216 atoms): 88 s on 16 vCPUs (AMD EPYC).", "r²SCAN runs of the wide cell without a guest, in the DFT code, 2 runs (216 atoms): 27 to 105 s each on 16 vCPUs (AMD EPYC, Intel Xeon).", "r²SCAN relaxation and single point of a guest at one site, in the DFT code, 6 runs (216 atoms): 327 to 593 s each on 16 vCPUs (AMD EPYC, Intel Xeon).", "HSE06 single points on r²SCAN's structures, in the DFT code (216 atoms): 8,888 s on 32 vCPUs (Intel Xeon).", "PBEsol search for the perfect crystal's volume, in the DFT code (4 atoms): 4 s on 8 vCPUs (AMD EPYC).", "PBEsol single points on r²SCAN's structures, in the DFT code, 4 runs (216 atoms): 188 to 268 s each on 16 vCPUs (Intel Xeon, Intel Xeon 6975P-C)."]}